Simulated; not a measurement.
{"formula": "Lu2SnAt2", "space_group": "R-3m", "property": "orbital make-up of the electronic states", "method": {"name": "r²SCAN+rVV10, with Löwdin's projections of the states", "program": "our DFT code", "known_error": "In our tests on 61 crystals, our DFT code and VASP agreed within 0.05 eV on a centre and 1 point on a share nine times in ten, but another choice of orbitals often changes a share by 10 to 60% of itself, and typically moves a centre by 0.1 eV, or by 0.3 for an early metal's d and 0.7 for a metal's p."}, "notes": ["Our DFT code projects the states on free atoms' orbitals, made orthogonal by Löwdin's method, and our own script averages over energy, so counts and shares are approximate.", "A shell's centre is the mean energy of the middle 80% of its filled states, over all its element's atoms, and its marks are the means around their 10% and 90% points. Its count includes its share of the bonds, so a formally empty shell has one too.", "Energies are from the valence-band top, and states are counted down to −12 eV, or −17 for Lu 5d, Sn 5s, Sn 5p and At 6p. A shell may have gaps between its marks, so its centre is a mean and needn't be a level. Weight in a distant band can pull a mark far out, and the centre too.", "The shares of the highest filled and the lowest empty state are means over any states that are degenerate with them. Those within 0.3 eV can differ, since a flatter band nearby can outweigh that state.", "The rest of the states lies in shells that aren't named, such as most elements' outer s, or in no orbital, as between the atoms. Most metals' empty p shells aren't projected on, so their neighbours' counts and shares take in part of that weight.", "The d shell of Lu is wide enough to take in part of the neighbours' states, so its weight in the filled states can be too high.", "r²SCAN puts Lu's filled 4f levels too high, so their centre is too shallow.", "These states are calculated without spin–orbit coupling, which would split At 6p, Lu 4f and Sn 5p, and could mix or swap the make-up of the band edges.", "The remaining notes are on the crystal's structure and ground state.", "Nearly all the compounds of At from which the hull is built are copies of like elements' compounds, so a missing competing phase is likelier than usual.", "Spin–orbit coupling, left out unless a result names it, is strong in At. In our r²SCAN tests it raised four astatides' formation energies by 0.2 eV per At atom, lowered KAtF₄'s by as much, and narrowed the astatides' gaps by up to 0.9 eV.", "With spin–orbit coupling a gap in r²SCAN+rVV10 is usually too narrow, so it needn't be nearer the real one than the gap without."], "caution": "The crystal's structure or ground state is in some doubt; see the notes after the results.", "values": {"filled_shells": {"Lu 5d": {"electrons_per_atom": 1.9, "centre_eV": -2.81, "lower_mark_eV": -8.4, "upper_mark_eV": -0.7}, "Lu 4f": {"electrons_per_atom": 14.0, "centre_eV": -5.67, "lower_mark_eV": -5.7, "upper_mark_eV": -5.6}, "Sn 5s": {"electrons_per_atom": 1.3, "centre_eV": -7.33, "lower_mark_eV": -8.1, "upper_mark_eV": -5.2}, "Sn 5p": {"electrons_per_atom": 3.4, "centre_eV": -1.68, "lower_mark_eV": -4.0, "upper_mark_eV": -0.7}, "At 6p": {"electrons_per_atom": 5.2, "centre_eV": -3.76, "lower_mark_eV": -4.9, "upper_mark_eV": -2.5}}, "shares_within_0.3_eV_of_the_valence_band_top_percent": {"Lu 5d": 44, "Sn 5p": 41, "At 6p": 13, "the rest": 1}, "shares_within_0.3_eV_of_the_conduction_band_bottom_percent": {"Lu 5d": 89, "At 6p": 4, "Sn 5p": 3, "the rest": 4}, "shares_of_the_highest_filled_state_percent": {"Sn 5p": 41, "Lu 5d": 39, "At 6p": 19, "the rest": 1}, "shares_of_the_lowest_empty_state_percent": {"Lu 5d": 94, "At 6p": 3, "the rest": 3}}, "structure": {"cell": {"a": 4.329, "c": 32.14}, "sites": [["Lu", "6c", 0, 0, 0.3832], ["Sn", "3a", 0, 0, 0], ["At", "6c", 0, 0, 0.2208]], "relaxed_in": "r²SCAN+rVV10", "starting_structure": "a guess, made by putting other elements into a structure that a learned potential had relaxed, and scaling its cell"}, "ground_state": {"method": "r²SCAN+rVV10", "program": "our DFT code", "energy_above_hull_meV_per_atom": 16, "magnetic_order": "none"}, "notes_on_the_results": {"notes": ["The remaining notes are on the crystal's structure and ground state.", "In r²SCAN+rVV10, a gap as narrow as this crystal's is often half the real one, or less.", "Spin–orbit coupling takes the ground state's density of states at the Fermi level from 0.00 to 0.08 per eV per atom."]}, "run_times": {"this_property": ["Our DFT code, r²SCAN+rVV10 single point with density of states (5 atoms, 8×8×8 k-mesh, 15×15×15 k-mesh for the density of states): 14 s on 16 vCPUs (AMD EPYC)."]}}